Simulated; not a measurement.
{"material": "Fm-3m Co₂MnSi(111) on P-3m1 Ho₂O₂Se(0001)", "family": "metals on semiconductors and insulators", "design": {"substrate": "Ho2O2Se", "film": "Co2MnSi", "fit": 1}, "method": "One abrupt interface between two stoichiometric slabs in vacuum, at 0 K, with the film strained to the substrate. Indices are on the axes of each space group's standard setting. Each crystal was relaxed beforehand in r²SCAN+rVV10 in VASP. The learned potential PET-MAD ranked its faces and endings, and with D3 chose the arrangement, and but for magnetic metals and some other magnets set the film's thinning and inner displacements and each slab's far face, which DFT holds as they are. r²SCAN+rVV10 in our DFT code (PAW, 480 eV, dipole correction) relaxed up to 6 Å on each side of the interface, and the same atoms of each slab alone, for up to three pairs of endings. The values are those of the pair with the highest work of separation less the cost of its two cuts, which is the potential's less what the bare slabs gain in DFT. Band edges are those of the unstrained bulk crystals in HSE06, plus any spin–orbit shift from r²SCAN in VASP, lined up by the atoms' potentials in each slab's middle, and followed to the interface along any field there.", "check_against_measurements": {"summary": "The barriers were compared with published measurements on 249 pairs, whatever face was measured and with a pair's two barriers related by its measured gap, and were 0.45 eV off for electrons and 0.53 for holes (root mean square), with the largest misses on wide gaps. Their differences between two substrates under one metal beat predicting none, though for electrons only narrowly without the gaps of over 5 eV, but those between two metals on one substrate didn't: they were 0.44 eV off against 0.38, though 70% of those measured at 0.2 eV or more had the right sign. The works were compared with those of 62 pairs, mostly from liquid drops on ceramics or glass and then raised by 28% (the median by which the solid metals' calculated surface energies exceed their liquids' measured surface tensions), and were 0.76 J/m² too high on average, most of all on nitrides, SiC and diamond, and their differences were worse than predicting none (1.04 against 0.54 J/m²). The dipole is unchecked. Where two metals' barriers were calculated to differ by 0.65 eV or more, the measured difference was typically a third of that, so a ranking of metals is the calculation's, and may not hold in real contacts. The 25 electron barriers that were calculated at 0.6 eV or less, with 1.5 eV or more for holes, were 0.5 eV too low on average. About a fifth of the library was added after this comparison: most of its magnets, ordered alloys and semimetals, every crystal of over 24 atoms, and those with Pr, Nd or a noble gas. Eleven electron barriers with those metals, seven of them Cr's, were then 0.77 eV off, or 0.43 without Cr on BN, which was 2.2 eV too low. Three more were stopped unfinished.", "properties": {"electron barrier": {"bar": "missed, with an error in a change of substrate of 0.63 eV, against a bar of 0.40 and 1.31 for predicting no change", "least_change_taken_as_resolved": "0.65 eV"}, "hole barrier": {"bar": "missed, with an error in a change of substrate of 0.80 eV, against a bar of 0.40 and 1.71 for predicting no change", "least_change_taken_as_resolved": "0.8 eV"}}, "failed": {"a barrier's change between two metals on one substrate": "an error of 0.44 eV, against a bar of 0.40 and 0.38 for predicting no change", "work of separation": "an error in a change of 1.04 J/m², against a bar of 0.45 and 0.54 for predicting no change"}}, "known_limit": "Against measurements of liquid metals on crystals with a gap, this method's works of separation did worse than predicting no change. They are those of ideal, clean faces, and can be many times the measured ones, above all on diamond, SiC and nitrides. Where our DFT code holds a lanthanide's 4f shell in the core, it uses pslibrary's PAW files with an added f projector. That projector was set by agreement with VASP, so a repeat in VASP isn't wholly independent.", "warnings": ["The 4f electrons of Ho are held in the core, as for a trivalent atom, by pslibrary's PAW files with an added f projector that was set by agreement with VASP.", "Nothing tests how far the two crystals would react in time, or whether this interface could be grown. Other faces, endings or oxygen contents can give very different values."], "substrate": {"formula": "Ho2O2Se", "space_group": "P-3m1", "lattice_lengths_A": [3.79, 3.79, 6.744], "face": "(0001)", "cells_in_the_ending": 1, "outer_planes_before_relaxing": "O, Ho at 0.6 Å, Se at 2.5 Å", "on_the_relaxed_bare_face": "each element's outermost atom lies at a depth of 0.0 Å for O, 0.6 Å for Ho and 2.5 Å for Se", "hse06_gap_eV": 2.96, "r2scan_rvv10_gap_without_spin_orbit_coupling_eV": 2.48, "spin_orbit_coupling_included": true, "bare_ionisation_energy_eV": 4.85, "bare_electron_affinity_eV": 1.89}, "film": {"formula": "Co2MnSi", "space_group": "Fm-3m", "lattice_lengths_A": [5.573, 5.573, 5.573], "face": "(111)", "cells_in_the_ending": 1, "outer_planes_before_relaxing": "Mn, Co at 0.8 Å, Si at 1.6 Å, Co at 2.4 Å", "on_the_relaxed_bare_face": "each element's outermost atom lies at a depth of 0.0 Å for Mn, 1.1 Å for Co and 1.9 Å for Si", "note": "The lattice lengths are the unstrained crystal's, and the bare levels the strained film's.", "bare_work_function_eV": 4.12}, "fit": "1 cell of Co₂MnSi(111) on 1 of Ho₂O₂Se(0001), with [01-1] along [11-20], in 12.4 Å² and 31 atoms; the film is strained by −3.8% and −3.8% in the plane and +4.2% along its normal", "values": {"electron_barrier_eV": 1.15, "hole_barrier_eV": 1.82, "work_of_separation_J_per_m2": 2.5, "shortest_distance_across_A": 1.91, "interface_dipole_eV": 1.08}, "standard_errors": {}, "definitions": {"electron_barrier_eV": "The substrate's conduction edge less the Fermi level.", "hole_barrier_eV": "The Fermi level less the substrate's valence edge.", "work_of_separation_J_per_m2": "The energy to part the interface into two relaxed slabs, with the film still strained.", "shortest_distance_across_A": "The shortest distance between an atom of the substrate and one of the film.", "interface_dipole_eV": "How far joining raises the film's levels against the substrate's, from where a common vacuum level puts them."}, "search": ["the learned potential PET-MAD, with D3's dispersion, relaxed 48 placings of 3 pairs of endings, and has a work of separation of 3.10 J/m² for this one", "Ho₂O₂Se ends, before relaxing and in one cell of its face, in O, Ho at 0.6 Å, Se at 2.5 Å", "Co₂MnSi ends, before relaxing and in one cell of its face, in Mn, Co at 0.8 Å, Si at 1.6 Å, Co at 2.4 Å", "the potential has no spin, and was given Y in place of Ho and Ni in place of Co", "in the search, ferromagnetic Co₂MnSi kept its bulk's structure throughout"], "other_endings": ["in the same DFT with Co₂MnSi ending in Si, Co at 0.8 Å, Mn at 1.6 Å, Co at 2.4 Å, which ranks 0.18 J/m² behind: electron barrier 1.02 eV, hole barrier 1.94 eV, dipole +2.09 eV and work of separation 2.23 J/m², with a bare work function of 5.00 eV for Co₂MnSi and Si–O nearest across (its joined cell's furthest atom, of Si, moved 0.28 Å)", "in the same DFT with Co₂MnSi ending in Co, Mn at 0.8 Å, Co at 1.6 Å, Si at 2.4 Å, which ranks 0.34 J/m² behind: electron barrier 1.28 eV, hole barrier 1.68 eV, dipole +0.44 eV and work of separation 2.38 J/m², with a bare work function of 3.62 eV for Co₂MnSi and Co–O nearest across (its joined cell's furthest atom, of O, moved 0.14 Å)"], "bonding": "shortest distance across 1.91 Å (Mn–O, the film's atom first); contacts within 1.17 times their covalent radii and 0.7 Å of both atoms' shortest: Mn–O 8.0 per nm² at 1.91 Å, Co–Ho 8.0 per nm² at 3.31 Å", "structure": {"cell_A": [[3.79, 0.0, 0.0], [-1.895, 3.282, 0.0], [0.0, 0.0, 46.08]], "symbols": "O Ho Se Ho O O Ho Se Ho O O Ho Se Ho O Co Si Co Mn Co Si Co Mn Co Si Co Mn Co Si Co Mn", "substrate_atoms": 15, "positions_from_the_learned_potential_A": [[-0.0, 2.19, 6.52], [1.89, 1.09, 7.1], [-0.0, 0.0, 9.1], [-0.0, 2.19, 11.1], [1.89, 1.09, 11.68], [-0.0, 2.19, 13.37], [1.89, 1.09, 13.93], [0.0, 0.0, 15.9], [-0.0, 2.19, 17.86], [1.89, 1.09, 18.42], [-0.0, 2.19, 20.12], [1.89, 1.1, 20.67], [3.78, 0.0, 22.68], [-0.01, 2.19, 24.65], [1.89, 1.09, 25.14], [1.88, 1.09, 39.56], [1.88, 3.28, 38.72], [-0.01, 2.19, 37.88], [1.88, 1.09, 37.04], [1.88, 3.28, 36.2], [-0.01, 2.19, 35.37], [1.88, 1.09, 34.53], [1.88, 3.28, 33.69], [-0.01, 2.19, 32.85], [1.88, 1.09, 32.01], [1.88, 3.28, 31.17], [-0.01, 2.19, 30.34], [1.88, 1.09, 29.5], [1.88, 3.28, 28.66], [-0.01, 2.19, 27.82], [1.88, 1.09, 26.98]], "relaxed_positions_A": [[0.0, 2.19, 6.52], [1.89, 1.09, 7.1], [-0.0, 0.0, 9.1], [-0.0, 2.19, 11.1], [1.89, 1.09, 11.68], [0.0, 2.19, 13.37], [1.89, 1.09, 13.93], [0.0, 0.0, 15.9], [0.0, 2.19, 17.86], [1.89, 1.09, 18.42], [0.0, 2.19, 20.12], [1.89, 1.09, 20.68], [3.79, -0.0, 22.64], [-0.0, 2.19, 24.6], [1.89, 1.09, 25.06], [1.89, 1.09, 39.41], [1.89, 3.28, 38.57], [-0.0, 2.19, 37.74], [1.89, 1.09, 36.9], [1.89, 3.28, 36.06], [-0.0, 2.19, 35.22], [1.89, 1.09, 34.38], [1.89, 3.28, 33.54], [-0.0, 2.19, 32.71], [1.89, 1.09, 31.9], [1.89, 3.28, 31.1], [-0.0, 2.19, 30.27], [1.89, 1.09, 29.43], [1.89, 3.28, 28.54], [-0.0, 2.19, 27.9], [1.89, 1.09, 26.97]], "largest_force_eV_per_A": 0.044}, "run_times": ["structure search with the learned potential PET-MAD and D3 (31 atoms): 59 s on 16 vCPUs (Intel Xeon).", "r²SCAN+rVV10 potentials and edges of a bulk crystal in our DFT code (5 atoms): 5 s on 16 vCPUs (AMD EPYC).", "HSE06 band edges of a bulk crystal in our DFT code (5 atoms): 34 s on 16 vCPUs (AMD EPYC).", "r²SCAN+rVV10 relaxation of a slab in our DFT code, 7 runs (15 to 31 atoms): 39 to 714 s each on 16 vCPUs (AMD EPYC, Intel Xeon).", "r²SCAN+rVV10 single point of a slab in our DFT code, 7 runs (15 to 31 atoms): 23 to 404 s each on 16 vCPUs (AMD EPYC, Intel Xeon)."]}